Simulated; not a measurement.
{"series": "On bare monoclinic ZrO₂(-111), a reagent converts the oxide: one Zr atom leaves with Cl ligands, and the rest of the reagent stays", "what_changes": "the reagent", "about": "These values are gathered from the members' own records, and the series may have further members that aren't given here. A pair of members is compared in the methods that have both. The methods disagree on it if two put it in opposite orders, each by more than any stated margin, and it's otherwise too close to tell if one is within that margin. Signs are counted likewise. A percentage is null where the mean size is within the margin. Agreement between methods doesn't show that they're right.", "quantities": [{"quantity": "the energy of the conversion, in eV", "methods_and_checks": ["A model of a step in thermal atomic layer etching. Materials and reagents are varied systematically, so this pair needn't be a known or workable etch. Each value is the energy of its equation's right side less the left, so a large positive one is a very unfavourable step. What isn't in square brackets is a gas. Each gas is the one written molecule, though some would condense or form dimers, as those of Al and Ga do strongly. A conversion counts from the free reagent and the bare surface, so it includes the binding of all that stays. The merely adsorbed reagent may lie far lower, so a negative value doesn't show that the oxide is etched. Plane-wave PAW DFT, with no zero-point terms. Learned potentials proposed the structures, r²SCAN+rVV10 converged them, and any other method is a single point on those. RPBE has no dispersion term, so can put a state that dispersion binds, as it does a large adsorbed molecule, far too high. This sort of step hasn't been checked against measurements on surfaces. With two or more ligands on the atom, one search alone can miss a far lower form. "], "members": [{"member": "AlCl₃", "note": "[surface] + 2 AlCl₃ → [converted surface, 2 Cl] + ZrCl₄.", "r²SCAN+rVV10": -3.34, "HSE06-D3(BJ)": -3.4, "rev-vdW-DF2": -2.92, "RPBE": -1.99, "ωB97M-V": -3.21}, {"member": "BCl₃", "note": "[surface] + 2 BCl₃ → [converted surface, 2 Cl] + ZrCl₄. In the converted surface, 1 of the surface's own O has changed site. That state's energy includes this, on which the methods can differ much.", "r²SCAN+rVV10": -4.92, "HSE06-D3(BJ)": -4.89, "rev-vdW-DF2": -4.42, "RPBE": -3.36, "ωB97M-V": -5.01}, {"member": "GaCl₃", "note": "[surface] + 2 GaCl₃ → [converted surface, 2 Cl] + ZrCl₄.", "r²SCAN+rVV10": -0.96, "HSE06-D3(BJ)": -0.85, "rev-vdW-DF2": -0.52, "RPBE": 0.24, "ωB97M-V": -0.73}, {"member": "GeCl₄", "note": "[surface] + GeCl₄ → [converted surface] + ZrCl₄.", "r²SCAN+rVV10": 2.3, "HSE06-D3(BJ)": 2.52, "rev-vdW-DF2": 2.24, "RPBE": 1.8, "ωB97M-V": 2.51}, {"member": "HfCl₄", "note": "[surface] + HfCl₄ → [converted surface] + ZrCl₄.", "r²SCAN+rVV10": -0.02, "HSE06-D3(BJ)": 0.06, "rev-vdW-DF2": 0.01, "RPBE": -0.01, "ωB97M-V": 0.03}, {"member": "NbCl₅", "note": "[surface] + NbCl₅ → [converted surface, 1 Cl] + ZrCl₄.", "r²SCAN+rVV10": -1.17, "HSE06-D3(BJ)": -1.18, "rev-vdW-DF2": -0.99, "RPBE": -0.74, "ωB97M-V": -1.35}, {"member": "SiCl₄", "note": "[surface] + SiCl₄ → [converted surface] + ZrCl₄.", "r²SCAN+rVV10": 0.94, "HSE06-D3(BJ)": 1.12, "rev-vdW-DF2": 0.85, "RPBE": 0.36, "ωB97M-V": 1.1}, {"member": "SnCl₄", "note": "[surface] + SnCl₄ → [converted surface] + ZrCl₄.", "r²SCAN+rVV10": 1.74, "HSE06-D3(BJ)": 2.04, "rev-vdW-DF2": 1.77, "RPBE": 1.68, "ωB97M-V": 2.07}, {"member": "TaCl₅", "note": "[surface] + TaCl₅ → [converted surface, 1 Cl] + ZrCl₄.", "r²SCAN+rVV10": -1.33, "HSE06-D3(BJ)": -1.3, "rev-vdW-DF2": -1.13, "RPBE": -0.85, "ωB97M-V": -1.44}, {"member": "TiCl₄", "note": "[surface] + TiCl₄ → [converted surface] + ZrCl₄.", "r²SCAN+rVV10": 0.7, "HSE06-D3(BJ)": 0.69, "rev-vdW-DF2": 0.68, "RPBE": 0.39, "ωB97M-V": 0.74}, {"member": "WCl₆", "note": "[surface] + WCl₆ → [converted surface, 2 Cl] + ZrCl₄.", "r²SCAN+rVV10": -2.31, "HSE06-D3(BJ)": -2.31, "rev-vdW-DF2": -1.89, "RPBE": -1.46, "ωB97M-V": -2.69}], "agreement": {"margin": 0.03, "all methods but RPBE": {"on_each_member's_sign": {"agree": 10, "disagree": 0, "too_close_to_tell": 1}, "on_each_pair's_order": {"agree": 55, "disagree": 0}}, "all methods": {"on_each_member's_sign": {"agree": 9, "disagree": 1, "too_close_to_tell": 1}, "on_each_pair's_order": {"agree": 53, "disagree": 1, "too_close_to_tell": 1}}, "HSE06-D3(BJ) against r²SCAN+rVV10": {"on_each_member's_sign": {"agree": 10, "disagree": 0, "too_close_to_tell": 1}, "on_each_pair's_order": {"agree": 55, "disagree": 0}, "mean_difference": 0.0791, "mean_absolute_difference_as_percent_of_the_mean_size": 5.2, "mean_absolute_difference_in_changes_between_members_as_percent_of_their_mean_size": 5.0}, "rev-vdW-DF2 against r²SCAN+rVV10": {"on_each_member's_sign": {"agree": 10, "disagree": 0, "too_close_to_tell": 1}, "on_each_pair's_order": {"agree": 55, "disagree": 0}, "mean_difference": 0.186, "mean_absolute_difference_as_percent_of_the_mean_size": 12.1, "mean_absolute_difference_in_changes_between_members_as_percent_of_their_mean_size": 10.1}, "ωB97M-V against r²SCAN+rVV10": {"on_each_member's_sign": {"agree": 10, "disagree": 0, "too_close_to_tell": 1}, "on_each_pair's_order": {"agree": 55, "disagree": 0}, "mean_difference": 0.0355, "mean_absolute_difference_as_percent_of_the_mean_size": 9.7, "mean_absolute_difference_in_changes_between_members_as_percent_of_their_mean_size": 9.4}, "RPBE against r²SCAN+rVV10": {"on_each_member's_sign": {"agree": 9, "disagree": 1, "too_close_to_tell": 1}, "on_each_pair's_order": {"agree": 53, "disagree": 1, "too_close_to_tell": 1}, "mean_difference": 0.403, "mean_absolute_difference_as_percent_of_the_mean_size": 37.2, "mean_absolute_difference_in_changes_between_members_as_percent_of_their_mean_size": 34.9}}}]}